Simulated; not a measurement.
{"material": "P6/mmm ScB₂(0001) on R3m MoS₂(0001)", "family": "metals on semiconductors and insulators", "design": {"substrate": "MoS2 R3m", "film": "ScB2", "fit": 1}, "method": "One abrupt interface between two stoichiometric slabs in vacuum, at 0 K, with the film strained to the substrate. Indices are on the axes of each space group's standard setting. Each crystal was relaxed beforehand in r²SCAN+rVV10 in VASP. The learned potential PET-MAD ranked its faces and endings, and with D3 chose the arrangement, and but for magnetic metals and some other magnets set the film's thinning and inner displacements and each slab's far face, which DFT holds as they are. r²SCAN+rVV10 in our DFT code (PAW, 480 eV, dipole correction) relaxed up to 6 Å on each side of the interface, and the same atoms of each slab alone, for up to three pairs of endings. The values are those of the pair with the highest work of separation less the cost of its two cuts, which is the potential's less what the bare slabs gain in DFT. Band edges are those of the unstrained bulk crystals in HSE06, plus any spin–orbit shift from r²SCAN in VASP, lined up by the atoms' potentials in each slab's middle, and followed to the interface along any field there.", "check_against_measurements": {"summary": "The barriers were compared with published measurements on 249 pairs, whatever face was measured and with a pair's two barriers related by its measured gap, and were 0.45 eV off for electrons and 0.53 for holes (root mean square), with the largest misses on wide gaps. Their differences between two substrates under one metal beat predicting none, though for electrons only narrowly without the gaps of over 5 eV, but those between two metals on one substrate didn't: they were 0.44 eV off against 0.38, though 70% of those measured at 0.2 eV or more had the right sign. The works were compared with those of 62 pairs, mostly from liquid drops on ceramics or glass and then raised by 28% (the median by which the solid metals' calculated surface energies exceed their liquids' measured surface tensions), and were 0.76 J/m² too high on average, most of all on nitrides, SiC and diamond, and their differences were worse than predicting none (1.04 against 0.54 J/m²). The dipole is unchecked. Where two metals' barriers were calculated to differ by 0.65 eV or more, the measured difference was typically a third of that, so a ranking of metals is the calculation's, and may not hold in real contacts. The 25 electron barriers that were calculated at 0.6 eV or less, with 1.5 eV or more for holes, were 0.5 eV too low on average. About a fifth of the library was added after this comparison: most of its magnets, ordered alloys and semimetals, every crystal of over 24 atoms, and those with Pr, Nd or a noble gas. Eleven electron barriers with those metals, seven of them Cr's, were then 0.77 eV off, or 0.43 without Cr on BN, which was 2.2 eV too low. Three more were stopped unfinished.", "properties": {"electron barrier": {"bar": "missed, with an error in a change of substrate of 0.63 eV, against a bar of 0.40 and 1.31 for predicting no change", "least_change_taken_as_resolved": "0.65 eV"}, "hole barrier": {"bar": "missed, with an error in a change of substrate of 0.80 eV, against a bar of 0.40 and 1.71 for predicting no change", "least_change_taken_as_resolved": "0.8 eV"}}, "failed": {"a barrier's change between two metals on one substrate": "an error of 0.44 eV, against a bar of 0.40 and 0.38 for predicting no change", "work of separation": "an error in a change of 1.04 J/m², against a bar of 0.45 and 0.54 for predicting no change"}}, "known_limit": "Against measurements of liquid metals on crystals with a gap, this method's works of separation did worse than predicting no change. They are those of ideal, clean faces, and can be many times the measured ones, above all on diamond, SiC and nitrides. Our DFT code often warns that a k-mesh, which is shifted off Γ, lacks the crystal's symmetry. For 107 bulk crystals with that warning, the HSE06 gaps were within 0.1 eV of VASP's. Its effect on the slabs is untested.", "warnings": ["Nothing tests how far the two crystals would react in time, or whether this interface could be grown. Other faces, endings or oxygen contents can give very different values."], "substrate": {"formula": "MoS2", "space_group": "R3m", "lattice_lengths_A": [3.178, 3.178, 18.608], "face": "(0001)", "cells_in_the_ending": 1, "outer_planes_before_relaxing": "S, Mo at 1.6 Å", "on_the_relaxed_bare_face": "each element's outermost atom lies at a depth of 0.0 Å for S and 1.6 Å for Mo", "hse06_gap_eV": 1.41, "r2scan_rvv10_gap_without_spin_orbit_coupling_eV": 1.02, "spin_orbit_coupling_included": true, "bare_ionisation_energy_eV": 5.74, "bare_electron_affinity_eV": 4.33}, "film": {"formula": "ScB2", "space_group": "P6/mmm", "lattice_lengths_A": [3.143, 3.143, 3.53], "face": "(0001)", "cells_in_the_ending": 1, "outer_planes_before_relaxing": "Sc, B₂ at 1.8 Å", "on_the_relaxed_bare_face": "each element's outermost atom lies at a depth of 0.0 Å for Sc and 1.7 Å for B", "note": "The lattice lengths are the unstrained crystal's, and the bare levels the strained film's.", "bare_work_function_eV": 4.06}, "fit": "1 cell of ScB₂(0001) on 1 of MoS₂(0001), with [2-1-10] along [1-210], in 8.7 Å² and 24 atoms; the film is strained by +1.1% and +1.1% in the plane and −0.2% along its normal", "values": {"electron_barrier_eV": 0.53, "hole_barrier_eV": 0.88, "work_of_separation_J_per_m2": 2.87, "shortest_distance_across_A": 2.58, "interface_dipole_eV": -0.8}, "standard_errors": {}, "definitions": {"electron_barrier_eV": "The substrate's conduction edge less the Fermi level.", "hole_barrier_eV": "The Fermi level less the substrate's valence edge.", "work_of_separation_J_per_m2": "The energy to part the interface into two relaxed slabs, with the film still strained.", "shortest_distance_across_A": "The shortest distance between an atom of the substrate and one of the film.", "interface_dipole_eV": "How far joining raises the film's levels against the substrate's, from where a common vacuum level puts them."}, "search": ["the learned potential PET-MAD, with D3's dispersion, relaxed 32 placings of 2 pairs of endings, and has a work of separation of 3.49 J/m² for this one", "MoS₂ ends, before relaxing and in one cell of its face, in S, Mo at 1.6 Å", "ScB₂ ends, before relaxing and in one cell of its face, in Sc, B₂ at 1.8 Å"], "other_endings": [], "bonding": "shortest distance across 2.58 Å (Sc–S, the film's atom first); contacts within 1.17 times their covalent radii and 0.7 Å of both atoms' shortest: Sc–S 34.3 per nm² at 2.58–2.59 Å", "structure": {"cell_A": [[3.178, 0.0, 0.0], [-1.589, 2.752, 0.0], [0.0, 0.0, 50.4]], "symbols": "S Mo S S Mo S S Mo S S Mo S B B Sc B B Sc B B Sc B B Sc", "substrate_atoms": 12, "positions_from_the_learned_potential_A": [[1.59, 0.93, 7.45], [-0.0, 0.01, 9.0], [1.59, 0.93, 10.56], [-0.0, 0.0, 13.59], [-0.0, 1.83, 15.14], [0.0, 0.0, 16.7], [-0.0, 1.83, 19.79], [1.59, 0.92, 21.35], [0.0, 1.83, 22.9], [1.6, 0.9, 25.85], [1.6, 2.73, 27.39], [1.6, 0.9, 29.05], [0.01, 1.82, 42.95], [1.6, 0.9, 42.95], [-1.58, 2.73, 41.35], [0.01, 1.82, 39.55], [1.6, 0.9, 39.55], [-1.57, 2.74, 37.81], [0.01, 1.82, 36.04], [1.6, 0.9, 36.04], [-1.58, 2.74, 34.3], [0.01, 1.82, 32.52], [1.6, 0.9, 32.55], [-1.58, 2.74, 30.82]], "relaxed_positions_A": [[1.59, 0.93, 7.45], [-0.0, 0.01, 9.0], [1.59, 0.93, 10.56], [0.0, 0.0, 13.59], [0.0, 1.83, 15.14], [0.0, 0.0, 16.7], [0.0, 1.83, 19.79], [1.59, 0.92, 21.35], [0.0, 1.83, 22.9], [1.61, 0.9, 25.87], [1.61, 2.73, 27.4], [1.6, 0.9, 29.08], [0.01, 1.82, 43.02], [1.59, 0.9, 43.02], [-1.58, 2.73, 41.42], [0.01, 1.82, 39.61], [1.6, 0.9, 39.61], [-1.58, 2.74, 37.87], [0.01, 1.82, 36.11], [1.6, 0.9, 36.11], [-1.58, 2.74, 34.37], [0.01, 1.82, 32.58], [1.6, 0.9, 32.61], [-1.58, 2.74, 30.9]], "largest_force_eV_per_A": 0.03}, "run_times": ["structure search with the learned potential PET-MAD and D3 (24 atoms): 106 s on 16 vCPUs (AMD EPYC).", "r²SCAN+rVV10 potentials and edges of a bulk crystal in our DFT code (3 atoms): 9 s on 16 vCPUs (AMD EPYC).", "HSE06 band edges of a bulk crystal in our DFT code (3 atoms): 17 s on 16 vCPUs (AMD EPYC).", "r²SCAN+rVV10 relaxation of a slab in our DFT code, 3 runs (12 to 24 atoms): 10 to 83 s each on 16 vCPUs (AMD EPYC, Intel Xeon).", "r²SCAN+rVV10 single point of a slab in our DFT code, 3 runs (12 to 24 atoms): 8 to 33 s each on 16 vCPUs (AMD EPYC, Intel Xeon)."]}